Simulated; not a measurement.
{"formula": "Ca5Ga9", "space_group": "Cmcm", "property": "Bader charges", "method": {"name": "r²SCAN, with Bader's analysis of the density", "program": "our DFT code", "known_error": "In our tests on over 100 crystals, our DFT code's and VASP's mean charges of an element differed by 0.01 e in the median, and by about 0.3 e at most, in perchlorates, where our DFT code's match a calculation with all the electrons."}, "notes": ["Sites are numbered by element in the order of the structure's list, and are given only where an element's atoms differ by 0.05 e or more.", "A Bader charge is not an oxidation state: in a salt it's usually smaller, and in an alloy it also counts how the atoms share the space.", "Our own script averages the atoms' charges, and gives any maximum of the density on a bond between two like atoms of a non-metal or metalloid to those atoms.", "Electrons between the atoms, as in an electride, count as an atom's unless the density has a maximum there."], "values": {"mean_charges_e": {"Ca": 1.33, "Ga": -0.74}, "charges_of_unlike_sites_e": {"Ga1": -1.34, "Ga2": -0.65, "Ga3": -0.65, "Ga4": -0.67, "Ga5": -0.7}, "mean_basin_volumes_Å3": {"Ca": 14.8, "Ga": 25.4}}, "structure": {"cell": {"a": 4.472, "b": 10.65, "c": 25.417}, "sites": [["Ca", "4c", 0, 0.1136, 0.25], ["Ca", "8f", 0, 0.1655, 0.668], ["Ca", "8f", 0, 0.3548, 0.5425], ["Ga", "4c", 0, 0.4084, 0.25], ["Ga", "8f", 0, 0.0521, 0.5467], ["Ga", "8f", 0, 0.1275, 0.1236], ["Ga", "8f", 0, 0.3555, 0.0838], ["Ga", "8f", 0, 0.4645, 0.6621]], "relaxed_in": "r²SCAN", "starting_structure": "a guess, made by putting other elements into another crystal's structure, and relaxing or resizing it with learned potentials"}, "ground_state": {"method": "r²SCAN", "program": "our DFT code", "energy_above_hull_meV_per_atom": 8, "magnetic_order": "none"}, "run_times": {"this_property": ["Our DFT code, r²SCAN single point with Bader charges (28 atoms, 150 k-points): 83 s on 16 vCPUs (Intel Xeon)."]}}